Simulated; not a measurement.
{"formula": "LiPaBr6", "space_group": "C2", "property": "Bader charges", "method": {"name": "r²SCAN+rVV10, with Bader's analysis of the density", "program": "our DFT code", "known_error": "In our tests on over 100 crystals, our DFT code's and VASP's mean charges of an element differed by 0.01 e in the median, and by about 0.3 e at most, in perchlorates, where our DFT code's match a calculation with all the electrons."}, "notes": ["A Bader charge is not an oxidation state: in a salt it's usually smaller, and in an alloy it also counts how the atoms share the space.", "Our own script averages the atoms' charges, and gives any maximum of the density on a bond between two like atoms of a non-metal or metalloid to those atoms.", "The values leave out spin–orbit coupling.", "The remaining notes are on the crystal's structure and ground state.", "Few compounds of Pa have been made, so a missing competing phase is likelier than usual.", "Where empty 5f levels set the gap, that in r²SCAN+rVV10 can be far narrower than a hybrid functional's, and we haven't tested it against measurement.", "With spin–orbit coupling a gap in r²SCAN+rVV10 is usually too narrow, so it needn't be nearer the real one than the gap without."], "caution": "The crystal's structure or ground state is in some doubt; see the notes after the results.", "structure": {"cell": {"a": 6.79, "b": 11.656, "c": 6.761, "beta": 110.17}, "sites": [["Li", "2a", 0, 0, 0], ["Pa", "2b", 0, 0.1599, 0.5], ["Br", "4c", 0.2376, 0.9941, 0.7563], ["Br", "4c", 0.2457, 0.3214, 0.7505], ["Br", "4c", 0.2478, 0.1545, 0.2599]], "relaxed_in": "r²SCAN+rVV10", "starting_structure": "a guess, made by putting other elements into another crystal's structure, and relaxing or resizing it with learned potentials"}, "values": {"mean_charges_e": {"Li": 0.91, "Pa": 2.43, "Br": -0.56}, "mean_basin_volumes_Å3": {"Li": 3.9, "Pa": 18.8, "Br": 37.9}}, "ground_state": {"method": "r²SCAN+rVV10", "program": "our DFT code", "energy_above_hull_meV_per_atom": 0, "magnetic_order": "none"}, "notes_on_the_results": {"notes": ["The remaining notes are on the crystal's structure and ground state.", "The crystal's relaxation moved far from the starting structure.", "The crystal's strongest bonds, judged by their lengths, formed chains before its relaxation, and now form a three-dimensional network."]}, "run_times": {"this_property": ["Our DFT code, r²SCAN+rVV10 single point with Bader charges (8 atoms, 180 k-points): 2.0 min on 4 vCPUs (Intel Xeon)."]}}